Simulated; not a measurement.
{"material": "P6/mmm TaB₂(10-11) on Pnma Ca₂Si(001)", "family": "metals on semiconductors and insulators", "design": {"substrate": "Ca2Si", "film": "TaB2", "fit": 1}, "method": "One abrupt interface between two stoichiometric slabs in vacuum, at 0 K, with the film strained to the substrate. Indices are on the axes of each space group's standard setting. Each crystal was relaxed beforehand in r²SCAN+rVV10 in VASP. The learned potential PET-MAD ranked its faces and endings, and with D3 chose the arrangement, and but for magnetic metals and some other magnets set the film's thinning and inner displacements and each slab's far face, which DFT holds as they are. r²SCAN+rVV10 in our DFT code (PAW, 480 eV, dipole correction) relaxed up to 6 Å on each side of the interface, and the same atoms of each slab alone, for up to three pairs of endings. The values are those of the pair with the highest work of separation less the cost of its two cuts, which is the potential's less what the bare slabs gain in DFT. Band edges are those of the unstrained bulk crystals in HSE06, plus any spin–orbit shift from r²SCAN in VASP, lined up by the atoms' potentials in each slab's middle, and followed to the interface along any field there.", "check_against_measurements": {"summary": "The barriers were compared with published measurements on 249 pairs, whatever face was measured and with a pair's two barriers related by its measured gap, and were 0.45 eV off for electrons and 0.53 for holes (root mean square), with the largest misses on wide gaps. Their differences between two substrates under one metal beat predicting none, though for electrons only narrowly without the gaps of over 5 eV, but those between two metals on one substrate didn't: they were 0.44 eV off against 0.38, though 70% of those measured at 0.2 eV or more had the right sign. The works were compared with those of 62 pairs, mostly from liquid drops on ceramics or glass and then raised by 28% (the median by which the solid metals' calculated surface energies exceed their liquids' measured surface tensions), and were 0.76 J/m² too high on average, most of all on nitrides, SiC and diamond, and their differences were worse than predicting none (1.04 against 0.54 J/m²). The dipole is unchecked. Where two metals' barriers were calculated to differ by 0.65 eV or more, the measured difference was typically a third of that, so a ranking of metals is the calculation's, and may not hold in real contacts. The 25 electron barriers that were calculated at 0.6 eV or less, with 1.5 eV or more for holes, were 0.5 eV too low on average. About a fifth of the library was added after this comparison: most of its magnets, ordered alloys and semimetals, every crystal of over 24 atoms, and those with Pr, Nd or a noble gas. Eleven electron barriers with those metals, seven of them Cr's, were then 0.77 eV off, or 0.43 without Cr on BN, which was 2.2 eV too low. Three more were stopped unfinished.", "properties": {"electron barrier": {"bar": "missed, with an error in a change of substrate of 0.63 eV, against a bar of 0.40 and 1.31 for predicting no change", "least_change_taken_as_resolved": "0.65 eV"}, "hole barrier": {"bar": "missed, with an error in a change of substrate of 0.80 eV, against a bar of 0.40 and 1.71 for predicting no change", "least_change_taken_as_resolved": "0.8 eV"}}, "failed": {"a barrier's change between two metals on one substrate": "an error of 0.44 eV, against a bar of 0.40 and 0.38 for predicting no change", "work of separation": "an error in a change of 1.04 J/m², against a bar of 0.45 and 0.54 for predicting no change"}}, "known_limit": "Against measurements of liquid metals on crystals with a gap, this method's works of separation did worse than predicting no change. They are those of ideal, clean faces, and can be many times the measured ones, above all on diamond, SiC and nitrides.", "warnings": ["Nothing tests how far the two crystals would react in time, or whether this interface could be grown. Other faces, endings or oxygen contents can give very different values."], "caution": "Some of these results are doubtful; see the notes after them.", "substrate": {"formula": "Ca2Si", "space_group": "Pnma", "lattice_lengths_A": [7.59, 4.809, 8.998], "face": "(001)", "cells_in_the_ending": 1, "outer_planes_before_relaxing": "Ca, CaSi at 0.8 Å, CaSi at 2.4 Å", "on_the_relaxed_bare_face": "each element's outermost atom lies at a depth of 0.0 Å for Ca and 0.6 Å for Si", "hse06_gap_eV": 0.68, "r2scan_rvv10_gap_without_spin_orbit_coupling_eV": 0.5, "spin_orbit_coupling_included": false, "bare_ionisation_energy_eV": 2.78, "bare_electron_affinity_eV": 2.1}, "film": {"formula": "TaB2", "space_group": "P6/mmm", "lattice_lengths_A": [3.082, 3.082, 3.31], "face": "(10-11)", "cells_in_the_ending": 1, "outer_planes_before_relaxing": "B, Ta at 0.3 Å, B at 0.7 Å, B at 2.1 Å", "on_the_relaxed_bare_face": "each element's outermost atom lies at a depth of 0.0 Å for B and 0.5 Å for Ta", "note": "The lattice lengths are the unstrained crystal's, and the bare levels the strained film's.", "bare_work_function_eV": 4.44}, "fit": "9 cells of TaB₂(10-11) on 3 of Ca₂Si(001), with [1-210] along [1-10], in 109.5 Å² and 252 atoms; the film is strained by −2.4% and −4.9% in the plane and +1.3% along its normal", "values": {"electron_barrier_eV": 0.43, "hole_barrier_eV": 0.24, "work_of_separation_J_per_m2": 1.82, "shortest_distance_across_A": 2.15, "interface_dipole_eV": 1.91}, "standard_errors": {}, "definitions": {"electron_barrier_eV": "The substrate's conduction edge less the Fermi level.", "hole_barrier_eV": "The Fermi level less the substrate's valence edge.", "work_of_separation_J_per_m2": "The energy to part the interface into two relaxed slabs, with the film still strained.", "shortest_distance_across_A": "The shortest distance between an atom of the substrate and one of the film.", "interface_dipole_eV": "How far joining raises the film's levels against the substrate's, from where a common vacuum level puts them."}, "search": ["the learned potential PET-MAD, with D3's dispersion, relaxed 32 placings, and has a work of separation of 2.23 J/m² for this one", "Ca₂Si ends, before relaxing and in one cell of its face, in Ca, CaSi at 0.8 Å, CaSi at 2.4 Å", "TaB₂ ends, before relaxing and in one cell of its face, in B, Ta at 0.3 Å, B at 0.7 Å, B at 2.1 Å"], "other_endings": [], "bonding": "shortest distance across 2.15 Å (B–Si, the film's atom first); contacts within 1.17 times their covalent radii and 0.7 Å of both atoms' shortest: B–Si 2.7 per nm² at 2.15–2.24 Å, B–Ca 18.3 per nm² at 2.59–3.00 Å, Ta–Si 5.5 per nm² at 2.69–2.86 Å, Ta–Ca 9.1 per nm² at 3.01–3.30 Å", "structure": {"cell_A": [[4.809, 7.59, 0.0], [-9.618, 7.59, 0.0], [0.0, 0.0, 48.0]], "symbols": "Ca Si Ca Ca Si Ca Ca Si Ca Ca Si Ca Ca Si Ca Ca Si Ca Ca Si Ca Ca Si Ca Ca Si Ca Ca Si Ca Ca Si Ca Ca Si Ca Ca Si Ca Ca Si Ca Ca Si Ca Ca Si Ca Ca Si Ca Ca Si Ca Ca Si Ca Ca Si Ca Ca Si Ca Ca Si Ca Ca Si Ca Ca Si Ca Ca Si Ca Ca Si Ca Ca Si Ca Ca Si Ca Ca Si Ca Ca Si Ca B Ta B B Ta B B Ta B B Ta B B Ta B B Ta B B Ta B B Ta B B Ta B B Ta B B Ta B B Ta B B Ta B B Ta B B Ta B B Ta B B Ta B B Ta B B Ta B B Ta B B Ta B B Ta B B Ta B B Ta B B Ta B B Ta B B Ta B B Ta B B Ta B B Ta B B Ta B B Ta B B Ta B B Ta B B Ta B B Ta B B Ta B B Ta B B Ta B B Ta B B Ta B B Ta B B Ta B B Ta B B Ta B B Ta B B Ta B B Ta B B Ta B B Ta B B Ta B B Ta B B Ta B B Ta B", "substrate_atoms": 90, "positions_from_the_learned_potential_A": [[-1.2, 11.13, 7.12], [-3.61, 9.53, 7.75], [-3.62, 14.17, 7.77], [-1.2, 8.66, 9.24], [-6.02, 5.68, 9.39], [-3.61, 11.27, 10.14], [-8.41, 7.48, 11.41], [-1.2, 9.51, 12.09], [-6.01, 4.97, 12.35], [-3.61, 10.21, 13.7], [-3.61, 13.26, 13.96], [-1.2, 7.74, 14.63], [-1.2, 11.53, 15.91], [-3.61, 9.46, 16.58], [-3.61, 14.01, 16.84], [-1.2, 8.76, 18.2], [-6.01, 5.72, 18.46], [-3.61, 11.24, 19.13], [-8.42, 7.44, 20.41], [-1.2, 9.51, 21.08], [-6.01, 4.97, 21.34], [-3.61, 10.21, 22.7], [-3.61, 13.26, 22.96], [-1.43, 7.73, 23.71], [-1.15, 11.56, 24.83], [-3.59, 9.3, 25.35], [-3.84, 13.69, 25.92], [-0.71, 9.44, 27.51], [-1.65, 12.25, 27.88], [-4.47, 10.59, 27.68], [-6.01, 11.13, 7.12], [1.2, 1.94, 7.75], [1.19, 6.58, 7.77], [-6.01, 8.66, 9.24], [-6.02, 13.27, 9.39], [1.2, 3.68, 10.14], [1.21, 7.48, 11.41], [-6.01, 9.51, 12.09], [-6.01, 12.56, 12.35], [1.2, 2.62, 13.7], [1.2, 5.67, 13.96], [-6.01, 7.74, 14.63], [-6.01, 11.53, 15.91], [-8.42, 9.46, 16.58], [1.2, 6.42, 16.84], [-6.01, 8.76, 18.2], [3.61, 5.72, 18.46], [1.2, 3.65, 19.13], [1.2, 7.44, 20.41], [-6.01, 9.51, 21.08], [-6.01, 12.56, 21.34], [1.2, 2.62, 22.7], [1.2, 5.67, 22.96], [-5.87, 7.69, 23.76], [-6.14, 11.32, 24.78], [-8.44, 9.2, 25.48], [1.36, 6.69, 25.86], [-6.64, 8.05, 27.6], [-6.01, 13.03, 27.89], [1.02, 3.64, 27.64], [-1.2, 3.54, 7.12], [1.2, 9.53, 7.75], [-3.62, 6.58, 7.77], [-1.2, 1.07, 9.24], [-1.21, 5.68, 9.39], [-3.61, 3.68, 10.14], [-3.6, 7.48, 11.41], [-1.2, 1.92, 12.09], [-1.2, 4.97, 12.35], [1.2, 10.21, 13.7], [-3.61, 5.67, 13.96], [3.61, 7.74, 14.63], [-1.2, 3.94, 15.91], [1.2, 9.46, 16.58], [-3.61, 6.42, 16.84], [-1.2, 1.17, 18.2], [-1.2, 5.72, 18.46], [-3.61, 3.65, 19.13], [-3.61, 7.44, 20.41], [-1.2, 1.92, 21.08], [-1.2, 4.97, 21.34], [1.2, 10.21, 22.7], [-3.61, 5.67, 22.96], [3.7, 7.81, 23.59], [-1.19, 4.02, 24.71], [1.44, 9.62, 25.52], [-3.09, 7.41, 27.49], [-1.26, 1.16, 27.53], [-0.59, 6.08, 27.88], [-3.4, 4.31, 27.56], [-3.17, 6.04, 40.88], [-2.52, 3.9, 40.41], [-4.52, 5.12, 40.66], [-5.42, 5.66, 38.76], [-3.14, 6.03, 38.43], [-5.11, 7.22, 38.09], [-3.39, 4.42, 36.69], [-5.36, 5.61, 36.34], [-3.06, 5.96, 35.99], [-3.97, 6.52, 34.59], [-3.27, 4.34, 34.24], [-5.24, 5.53, 33.88], [-1.91, 5.25, 32.49], [-3.87, 6.44, 32.14], [-3.18, 4.27, 31.79], [-4.09, 4.81, 30.25], [-1.8, 5.2, 30.11], [-3.8, 6.39, 29.74], [-5.84, 9.42, 40.88], [-5.19, 7.28, 40.41], [-7.19, 8.49, 40.66], [-8.1, 9.04, 38.76], [-5.81, 9.4, 38.43], [1.83, 3.01, 38.09], [-6.06, 7.79, 36.69], [-8.03, 8.99, 36.34], [-5.73, 9.34, 35.99], [-6.64, 9.89, 34.59], [-5.94, 7.71, 34.24], [-7.9, 8.91, 33.89], [-4.57, 8.63, 32.5], [-6.54, 9.83, 32.13], [-5.86, 7.65, 31.82], [-6.77, 8.21, 30.27], [-4.5, 8.56, 30.18], [-6.44, 9.78, 29.65], [1.1, 5.2, 40.88], [1.76, 3.06, 40.41], [-0.24, 4.27, 40.66], [-1.15, 4.82, 38.76], [1.13, 5.18, 38.43], [-0.84, 6.38, 38.09], [0.88, 3.58, 36.69], [-1.09, 4.77, 36.34], [1.22, 5.12, 35.99], [0.3, 5.68, 34.59], [1.0, 3.5, 34.24], [-0.96, 4.69, 33.88], [2.37, 4.41, 32.5], [0.4, 5.6, 32.12], [1.09, 3.44, 31.79], [0.2, 3.98, 30.25], [2.5, 4.36, 30.14], [0.53, 5.53, 29.58], [0.03, 11.1, 40.88], [0.69, 8.96, 40.41], [-1.31, 10.18, 40.66], [-2.22, 10.72, 38.76], [0.07, 11.09, 38.43], [-1.91, 12.28, 38.09], [-0.19, 9.48, 36.69], [-2.15, 10.67, 36.34], [0.15, 11.02, 35.99], [-0.76, 11.58, 34.59], [-0.06, 9.4, 34.23], [-2.02, 10.59, 33.88], [1.3, 10.31, 32.5], [-0.66, 11.51, 32.1], [0.01, 9.33, 31.79], [-0.89, 9.88, 30.22], [1.41, 10.22, 30.17], [-0.53, 11.43, 29.51], [-7.45, 6.89, 40.88], [-1.98, 12.34, 40.41], [-3.99, 13.55, 40.66], [-4.89, 14.1, 38.76], [-7.42, 6.87, 38.43], [0.23, 0.48, 38.09], [-2.86, 12.85, 36.69], [-4.83, 14.05, 36.34], [-7.33, 6.81, 35.99], [-8.24, 7.36, 34.59], [-2.74, 12.77, 34.24], [-4.7, 13.96, 33.89], [-6.18, 6.09, 32.49], [-8.15, 7.3, 32.15], [-2.65, 12.72, 31.79], [-3.57, 13.28, 30.3], [-6.08, 6.04, 30.12], [-8.08, 7.25, 29.73], [-0.5, 2.67, 40.88], [0.16, 0.53, 40.41], [-1.85, 1.74, 40.66], [-2.75, 2.29, 38.76], [-0.47, 2.65, 38.43], [-2.44, 3.85, 38.09], [-0.72, 1.05, 36.69], [-2.69, 2.24, 36.34], [-0.39, 2.59, 35.99], [-1.3, 3.15, 34.59], [-0.6, 0.97, 34.24], [-2.56, 2.16, 33.88], [0.77, 1.89, 32.51], [-1.2, 3.07, 32.12], [-0.52, 0.9, 31.82], [-1.43, 1.45, 30.23], [0.86, 1.79, 30.18], [-1.1, 3.01, 29.63], [-1.57, 8.57, 40.88], [-0.91, 6.43, 40.41], [-2.92, 7.65, 40.66], [-3.82, 8.19, 38.76], [-1.54, 8.56, 38.43], [-3.51, 9.75, 38.09], [-1.79, 6.95, 36.69], [-3.76, 8.14, 36.34], [-1.45, 8.49, 35.99], [-2.37, 9.05, 34.59], [-1.67, 6.87, 34.23], [-3.63, 8.06, 33.88], [-0.3, 7.78, 32.48], [-2.27, 8.98, 32.12], [-1.58, 6.8, 31.79], [-2.53, 7.37, 30.29], [-0.23, 7.69, 30.1], [-2.22, 8.93, 29.68], [-4.24, 11.95, 40.88], [-3.59, 9.81, 40.41], [-5.59, 11.02, 40.66], [-6.49, 11.57, 38.76], [-4.21, 11.93, 38.43], [3.44, 5.54, 38.09], [-4.46, 10.32, 36.69], [-6.43, 11.52, 36.34], [-4.13, 11.87, 35.99], [-5.04, 12.42, 34.59], [-4.34, 10.24, 34.24], [-6.3, 11.44, 33.88], [-2.97, 11.16, 32.5], [-4.94, 12.36, 32.13], [-4.25, 10.2, 31.8], [-5.14, 10.75, 30.27], [-2.84, 11.12, 30.13], [-4.82, 12.32, 29.6], [2.71, 7.73, 40.88], [3.36, 5.59, 40.41], [1.36, 6.8, 40.66], [0.45, 7.35, 38.76], [2.74, 7.71, 38.43], [0.77, 8.91, 38.09], [2.49, 6.11, 36.69], [0.52, 7.3, 36.34], [2.82, 7.65, 35.99], [1.91, 8.21, 34.59], [2.61, 6.03, 34.24], [0.64, 7.22, 33.88], [3.97, 6.94, 32.5], [2.0, 8.13, 32.14], [2.69, 5.97, 31.8], [1.76, 6.52, 30.3], [4.06, 6.87, 30.13], [2.06, 8.07, 29.73]], "relaxed_positions_A": [[-1.2, 11.13, 7.12], [-3.61, 9.53, 7.75], [-3.62, 14.17, 7.77], [-1.2, 8.66, 9.24], [-6.02, 5.68, 9.39], [-3.61, 11.27, 10.14], [-8.41, 7.48, 11.41], [-1.2, 9.51, 12.09], [-6.01, 4.97, 12.35], [-3.61, 10.21, 13.7], [-3.61, 13.26, 13.96], [-1.2, 7.74, 14.63], [-1.2, 11.53, 15.91], [-3.61, 9.46, 16.58], [-3.61, 14.01, 16.84], [-1.2, 8.76, 18.2], [-6.01, 5.72, 18.46], [-3.61, 11.24, 19.13], [-8.42, 7.44, 20.41], [-1.2, 9.51, 21.08], [-6.01, 4.97, 21.34], [-3.61, 10.21, 22.7], [-3.61, 13.26, 22.96], [-1.43, 7.72, 23.7], [-1.12, 11.52, 24.82], [-3.51, 9.3, 25.34], [-3.82, 13.65, 25.91], [-0.7, 9.43, 27.49], [-1.61, 12.28, 27.85], [-4.4, 10.61, 27.66], [-6.01, 11.13, 7.12], [1.2, 1.94, 7.75], [1.19, 6.58, 7.77], [-6.01, 8.66, 9.24], [-6.02, 13.27, 9.39], [1.2, 3.68, 10.14], [1.21, 7.48, 11.41], [-6.01, 9.51, 12.09], [-6.01, 12.56, 12.35], [1.2, 2.62, 13.7], [1.2, 5.67, 13.96], [-6.01, 7.74, 14.63], [-6.01, 11.53, 15.91], [-8.42, 9.46, 16.58], [1.2, 6.42, 16.84], [-6.01, 8.76, 18.2], [3.61, 5.72, 18.46], [1.2, 3.65, 19.13], [1.2, 7.44, 20.41], [-6.01, 9.51, 21.08], [-6.01, 12.56, 21.34], [1.2, 2.62, 22.7], [1.2, 5.67, 22.96], [-5.87, 7.69, 23.76], [-6.14, 11.3, 24.78], [-8.43, 9.17, 25.47], [1.33, 6.68, 25.85], [-6.69, 8.06, 27.63], [-6.02, 13.02, 27.87], [1.02, 3.65, 27.62], [-1.2, 3.54, 7.12], [1.2, 9.53, 7.75], [-3.62, 6.58, 7.77], [-1.2, 1.07, 9.24], [-1.21, 5.68, 9.39], [-3.61, 3.68, 10.14], [-3.6, 7.48, 11.41], [-1.2, 1.92, 12.09], [-1.2, 4.97, 12.35], [1.2, 10.21, 13.7], [-3.61, 5.67, 13.96], [3.61, 7.74, 14.63], [-1.2, 3.94, 15.91], [1.2, 9.46, 16.58], [-3.61, 6.42, 16.84], [-1.2, 1.17, 18.2], [-1.2, 5.72, 18.46], [-3.61, 3.65, 19.13], [-3.61, 7.44, 20.41], [-1.2, 1.92, 21.08], [-1.2, 4.97, 21.34], [1.2, 10.21, 22.7], [-3.61, 5.67, 22.96], [3.7, 7.82, 23.6], [-1.2, 4.05, 24.69], [1.5, 9.6, 25.51], [-3.17, 7.4, 27.5], [-1.25, 1.13, 27.52], [-0.64, 6.08, 27.88], [-3.35, 4.27, 27.56], [-3.19, 6.05, 40.96], [-2.53, 3.91, 40.49], [-4.54, 5.12, 40.74], [-5.44, 5.67, 38.84], [-3.16, 6.03, 38.5], [-5.13, 7.23, 38.17], [-3.41, 4.43, 36.76], [-5.38, 5.62, 36.42], [-3.08, 5.97, 36.06], [-3.99, 6.53, 34.66], [-3.28, 4.34, 34.32], [-5.25, 5.54, 33.94], [-1.91, 5.26, 32.54], [-3.88, 6.45, 32.21], [-3.18, 4.28, 31.84], [-4.09, 4.82, 30.28], [-1.79, 5.21, 30.16], [-3.8, 6.4, 29.8], [-5.86, 9.42, 40.96], [-5.21, 7.28, 40.49], [-7.21, 8.49, 40.74], [-8.11, 9.04, 38.84], [-5.83, 9.41, 38.5], [1.82, 3.01, 38.17], [-6.08, 7.8, 36.76], [-8.05, 8.99, 36.42], [-5.75, 9.34, 36.06], [-6.66, 9.9, 34.66], [-5.95, 7.72, 34.32], [-7.92, 8.92, 33.94], [-4.58, 8.64, 32.53], [-6.54, 9.84, 32.2], [-5.86, 7.66, 31.86], [-6.78, 8.22, 30.3], [-4.5, 8.57, 30.21], [-6.44, 9.78, 29.68], [1.08, 5.21, 40.96], [1.74, 3.07, 40.49], [-0.26, 4.28, 40.74], [-1.17, 4.82, 38.84], [1.12, 5.19, 38.5], [-0.86, 6.38, 38.17], [0.86, 3.58, 36.76], [-1.1, 4.78, 36.42], [1.2, 5.13, 36.06], [0.29, 5.68, 34.66], [0.99, 3.49, 34.32], [-0.97, 4.69, 33.94], [2.36, 4.42, 32.55], [0.4, 5.61, 32.2], [1.09, 3.45, 31.83], [0.19, 3.99, 30.27], [2.5, 4.38, 30.18], [0.52, 5.54, 29.61], [0.02, 11.11, 40.96], [0.67, 8.97, 40.49], [-1.33, 10.18, 40.74], [-2.24, 10.73, 38.84], [0.05, 11.09, 38.5], [-1.92, 12.29, 38.17], [-0.2, 9.49, 36.76], [-2.17, 10.68, 36.42], [0.13, 11.03, 36.06], [-0.78, 11.59, 34.66], [-0.08, 9.4, 34.31], [-2.04, 10.6, 33.94], [1.3, 10.32, 32.53], [-0.66, 11.51, 32.19], [0.01, 9.34, 31.83], [-0.88, 9.89, 30.25], [1.41, 10.23, 30.21], [-0.52, 11.44, 29.54], [-7.47, 6.89, 40.96], [-2.0, 12.34, 40.49], [-4.0, 13.55, 40.74], [-4.91, 14.1, 38.84], [-7.43, 6.88, 38.5], [0.21, 0.48, 38.17], [-2.88, 12.86, 36.76], [-4.84, 14.05, 36.42], [-7.35, 6.81, 36.06], [-8.26, 7.37, 34.66], [-2.75, 12.78, 34.31], [-4.71, 13.97, 33.95], [-6.18, 6.1, 32.54], [-8.15, 7.3, 32.22], [-2.64, 12.72, 31.84], [-3.57, 13.29, 30.31], [-6.08, 6.04, 30.16], [-8.07, 7.26, 29.78], [-0.52, 2.68, 40.96], [0.14, 0.54, 40.49], [-1.87, 1.75, 40.74], [-2.77, 2.29, 38.84], [-0.49, 2.66, 38.5], [-2.46, 3.85, 38.17], [-0.74, 1.05, 36.76], [-2.71, 2.25, 36.42], [-0.4, 2.6, 36.06], [-1.32, 3.15, 34.66], [-0.61, 0.97, 34.31], [-2.58, 2.17, 33.94], [0.77, 1.89, 32.53], [-1.2, 3.08, 32.19], [-0.52, 0.91, 31.85], [-1.43, 1.46, 30.24], [0.87, 1.81, 30.21], [-1.1, 3.02, 29.65], [-1.59, 8.58, 40.96], [-0.93, 6.44, 40.49], [-2.93, 7.65, 40.74], [-3.84, 8.2, 38.84], [-1.56, 8.56, 38.5], [-3.53, 9.76, 38.17], [-1.81, 6.96, 36.76], [-3.78, 8.15, 36.42], [-1.47, 8.5, 36.06], [-2.39, 9.06, 34.66], [-1.68, 6.87, 34.3], [-3.64, 8.07, 33.94], [-0.31, 7.79, 32.53], [-2.27, 8.99, 32.18], [-1.58, 6.81, 31.84], [-2.52, 7.38, 30.31], [-0.23, 7.69, 30.14], [-2.21, 8.94, 29.72], [-4.26, 11.95, 40.96], [-3.6, 9.81, 40.49], [-5.61, 11.02, 40.74], [-6.51, 11.57, 38.84], [-4.23, 11.94, 38.5], [3.42, 5.54, 38.17], [-4.48, 10.33, 36.76], [-6.45, 11.52, 36.42], [-4.14, 11.87, 36.06], [-5.06, 12.43, 34.66], [-4.35, 10.24, 34.32], [-6.32, 11.44, 33.95], [-2.97, 11.17, 32.55], [-4.94, 12.36, 32.21], [-4.25, 10.2, 31.84], [-5.14, 10.76, 30.29], [-2.83, 11.14, 30.18], [-4.82, 12.32, 29.64], [2.69, 7.74, 40.96], [3.34, 5.6, 40.49], [1.34, 6.81, 40.74], [0.44, 7.35, 38.84], [2.72, 7.72, 38.5], [0.75, 8.91, 38.17], [2.47, 6.11, 36.76], [0.5, 7.31, 36.42], [2.8, 7.66, 36.06], [1.89, 8.21, 34.66], [2.59, 6.02, 34.31], [0.63, 7.22, 33.94], [3.97, 6.95, 32.54], [2.0, 8.14, 32.22], [2.69, 5.97, 31.84], [1.76, 6.53, 30.31], [4.06, 6.87, 30.16], [2.07, 8.09, 29.77]], "largest_force_eV_per_A": 0.062}, "notes_on_the_results": {"warnings": ["The joined cell has rearranged, moving an atom of Ca in Ca₂Si by 2.0 Å, and another search could end elsewhere.", "The crystals have begun to react or mix, and the values include that. These atoms have lost at least half of their shortest bonds to their own crystal, and are bonded to the other: 1 Ca of Ca₂Si (from Si to B)."]}, "run_times": ["structure search with the learned potential PET-MAD and D3 (252 atoms): 367 s on 16 vCPUs (Intel Xeon).", "r²SCAN+rVV10 potentials and edges of a bulk crystal in our DFT code (12 atoms): 7 s on 16 vCPUs (AMD EPYC).", "HSE06 band edges of a bulk crystal in our DFT code (12 atoms): 19 s on 16 vCPUs (Intel Xeon).", "r²SCAN+rVV10 relaxation of a slab in our DFT code, 3 runs (90 to 252 atoms): 74 to 613 s each on 16 vCPUs (AMD EPYC).", "r²SCAN+rVV10 single point of a slab in our DFT code (252 atoms): 432 s on 60 vCPUs (AMD EPYC).", "r²SCAN+rVV10 single point of a slab in our DFT code, 2 runs (90 to 162 atoms): 140 to 174 s each on 16 vCPUs (AMD EPYC)."]}